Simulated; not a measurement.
{"material": "Pm-3m Ni₃Si(110) on R-3m CuGaO₂(01-12)", "family": "metals on semiconductors and insulators", "design": {"substrate": "CuGaO2", "film": "Ni3Si", "fit": 1}, "method": "One abrupt interface between two stoichiometric slabs in vacuum, at 0 K, with the film strained to the substrate. Indices are on the axes of each space group's standard setting. Each crystal was relaxed beforehand in r²SCAN+rVV10 in VASP. The learned potential PET-MAD ranked its faces and endings, and with D3 chose the arrangement, and but for magnetic metals and some other magnets set the film's thinning and inner displacements and each slab's far face, which DFT holds as they are. r²SCAN+rVV10 in our DFT code (PAW, 480 eV, dipole correction) relaxed up to 6 Å on each side of the interface, and the same atoms of each slab alone, for up to three pairs of endings. The values are those of the pair with the highest work of separation less the cost of its two cuts, which is the potential's less what the bare slabs gain in DFT. Band edges are those of the unstrained bulk crystals in HSE06, plus any spin–orbit shift from r²SCAN in VASP, lined up by the atoms' potentials in each slab's middle, and followed to the interface along any field there.", "check_against_measurements": {"summary": "The barriers were compared with published measurements on 249 pairs, whatever face was measured and with a pair's two barriers related by its measured gap, and were 0.45 eV off for electrons and 0.53 for holes (root mean square), with the largest misses on wide gaps. Their differences between two substrates under one metal beat predicting none, though for electrons only narrowly without the gaps of over 5 eV, but those between two metals on one substrate didn't: they were 0.44 eV off against 0.38, though 70% of those measured at 0.2 eV or more had the right sign. The works were compared with those of 62 pairs, mostly from liquid drops on ceramics or glass and then raised by 28% (the median by which the solid metals' calculated surface energies exceed their liquids' measured surface tensions), and were 0.76 J/m² too high on average, most of all on nitrides, SiC and diamond, and their differences were worse than predicting none (1.04 against 0.54 J/m²). The dipole is unchecked. Where two metals' barriers were calculated to differ by 0.65 eV or more, the measured difference was typically a third of that, so a ranking of metals is the calculation's, and may not hold in real contacts. The 25 electron barriers that were calculated at 0.6 eV or less, with 1.5 eV or more for holes, were 0.5 eV too low on average. About a fifth of the library was added after this comparison: most of its magnets, ordered alloys and semimetals, every crystal of over 24 atoms, and those with Pr, Nd or a noble gas. Eleven electron barriers with those metals, seven of them Cr's, were then 0.77 eV off, or 0.43 without Cr on BN, which was 2.2 eV too low. Three more were stopped unfinished.", "properties": {"electron barrier": {"bar": "missed, with an error in a change of substrate of 0.63 eV, against a bar of 0.40 and 1.31 for predicting no change", "least_change_taken_as_resolved": "0.65 eV"}, "hole barrier": {"bar": "missed, with an error in a change of substrate of 0.80 eV, against a bar of 0.40 and 1.71 for predicting no change", "least_change_taken_as_resolved": "0.8 eV"}}, "failed": {"a barrier's change between two metals on one substrate": "an error of 0.44 eV, against a bar of 0.40 and 0.38 for predicting no change", "work of separation": "an error in a change of 1.04 J/m², against a bar of 0.45 and 0.54 for predicting no change"}}, "known_limit": "Against measurements of liquid metals on crystals with a gap, this method's works of separation did worse than predicting no change. They are those of ideal, clean faces, and can be many times the measured ones, above all on diamond, SiC and nitrides. Our DFT code often warns that a k-mesh, which is shifted off Γ, lacks the crystal's symmetry. For 107 bulk crystals with that warning, the HSE06 gaps were within 0.1 eV of VASP's. Its effect on the slabs is untested.", "warnings": ["Nothing tests how far the two crystals would react in time, or whether this interface could be grown. Other faces, endings or oxygen contents can give very different values."], "substrate": {"formula": "CuGaO2", "space_group": "R-3m", "lattice_lengths_A": [2.96, 2.96, 17.18], "face": "(01-12)", "cells_in_the_ending": 1, "outer_planes_before_relaxing": "O, CuGa at 0.5 Å, O at 1.1 Å, O at 2.5 Å", "on_the_relaxed_bare_face": "each element's outermost atom lies at a depth of 0.0 Å for O, 0.6 Å for Cu and 0.6 Å for Ga", "hse06_gap_eV": 2.44, "r2scan_rvv10_gap_without_spin_orbit_coupling_eV": 1.27, "spin_orbit_coupling_included": true, "bare_ionisation_energy_eV": 5.92, "bare_electron_affinity_eV": 3.48}, "film": {"formula": "Ni3Si", "space_group": "Pm-3m", "lattice_lengths_A": [3.458, 3.458, 3.458], "face": "(110)", "cells_in_the_ending": 1, "outer_planes_before_relaxing": "Ni₂, NiSi at 1.2 Å, Ni₂ at 2.4 Å", "on_the_relaxed_bare_face": "each element's outermost atom lies at a depth of 0.0 Å for Ni and 1.0 Å for Si", "note": "The lattice lengths are the unstrained crystal's, and the bare levels the strained film's.", "bare_work_function_eV": 4.26}, "fit": "3 cells of Ni₃Si(110) on 3 of CuGaO₂(01-12), with [1-11] along [01-1-1], in 53.1 Å² and 168 atoms; the film is strained by +4.8% and −0.2% in the plane and −1.2% along its normal", "values": {"electron_barrier_eV": 0.86, "hole_barrier_eV": 1.58, "work_of_separation_J_per_m2": 1.77, "shortest_distance_across_A": 2.0, "interface_dipole_eV": -0.07}, "standard_errors": {}, "definitions": {"electron_barrier_eV": "The substrate's conduction edge less the Fermi level.", "hole_barrier_eV": "The Fermi level less the substrate's valence edge.", "work_of_separation_J_per_m2": "The energy to part the interface into two relaxed slabs, with the film still strained.", "shortest_distance_across_A": "The shortest distance between an atom of the substrate and one of the film.", "interface_dipole_eV": "How far joining raises the film's levels against the substrate's, from where a common vacuum level puts them."}, "search": ["the learned potential PET-MAD, with D3's dispersion, relaxed 32 placings of 3 pairs of endings, and has a work of separation of 1.84 J/m² for this one", "CuGaO₂ ends, before relaxing and in one cell of its face, in O, CuGa at 0.5 Å, O at 1.1 Å, O at 2.5 Å", "Ni₃Si ends, before relaxing and in one cell of its face, in Ni₂, NiSi at 1.2 Å, Ni₂ at 2.4 Å"], "other_endings": ["in the same DFT with Ni₃Si ending in NiSi, Ni₂ at 1.2 Å, NiSi at 2.4 Å, which ranks 0.46 J/m² behind: electron barrier 1.00 eV, hole barrier 1.45 eV, dipole +0.30 eV and work of separation 1.31 J/m², with a bare work function of 4.77 eV for Ni₃Si and Si–O nearest across (its joined cell's furthest atom, of Cu, moved 1.23 Å; less sure, for a rearranged joined cell)", "in the same DFT with Ni₃Si ending in Ni, NiSi at 1.2 Å, Ni₂ at 2.4 Å (the cut goes through a plane of Ni₂, and leaves it partly filled, with Ni), which ranks 0.49 J/m² behind: electron barrier 0.69 eV, hole barrier 1.75 eV, dipole −0.16 eV and work of separation 1.50 J/m², with a bare work function of 4.01 eV for Ni₃Si and Ni–O nearest across (its joined cell's furthest atom, of Ni, moved 0.73 Å)"], "bonding": "shortest distance across 2.00 Å (Ni–O, the film's atom first); contacts within 1.17 times their covalent radii and 0.7 Å of both atoms' shortest: Ni–O 7.5 per nm² at 2.00–2.06 Å, Ni–Ga 7.5 per nm² at 2.35–2.74 Å, Ni–Cu 7.5 per nm² at 2.46–2.73 Å", "structure": {"cell_A": [[0.0, 5.976, 0.0], [-8.88, 0.0, 0.0], [0.0, 0.0, 46.08]], "symbols": "O Cu Ga O O Cu Ga O O Cu Ga O O Cu Ga O O Cu Ga O O Cu Ga O O Cu Ga O O Cu Ga O O Cu Ga O O Cu Ga O O Cu Ga O O Cu Ga O O Cu Ga O O Cu Ga O O Cu Ga O O Cu Ga O O Cu Ga O O Cu Ga O O Cu Ga O O Cu Ga O O Cu Ga O O Cu Ga O O Cu Ga O O Cu Ga O O Cu Ga O O Cu Ga O O Cu Ga O Ni Si Ni Ni Ni Si Ni Ni Ni Si Ni Ni Ni Si Ni Ni Ni Si Ni Ni Ni Si Ni Ni Ni Si Ni Ni Ni Si Ni Ni Ni Si Ni Ni Ni Si Ni Ni Ni Si Ni Ni Ni Si Ni Ni Ni Si Ni Ni Ni Si Ni Ni Ni Si Ni Ni", "substrate_atoms": 108, "positions_from_the_learned_potential_A": [[-5.92, 1.85, 6.59], [-5.92, 0.08, 7.16], [-4.44, 2.86, 7.17], [-2.96, 4.23, 7.54], [-4.44, 2.61, 9.09], [-4.44, 0.84, 9.59], [-5.92, 3.85, 9.53], [-4.44, 5.04, 10.07], [-5.92, 3.35, 11.46], [-5.92, 1.58, 11.99], [-4.44, 4.57, 11.99], [-2.96, 5.78, 12.52], [-4.44, 4.09, 13.92], [-4.44, 2.31, 14.45], [-5.92, 5.3, 14.45], [-4.44, 0.54, 14.98], [-5.92, 4.82, 16.38], [-5.92, 3.04, 16.91], [-4.44, 0.06, 16.91], [-2.96, 1.27, 17.44], [-4.44, 5.55, 18.83], [-4.44, 3.78, 19.36], [-5.92, 0.79, 19.36], [-4.44, 2.0, 19.89], [-5.92, 0.31, 21.29], [-5.92, 4.51, 21.82], [-4.44, 1.52, 21.82], [-2.96, 2.74, 22.35], [-4.44, 1.07, 23.75], [-4.43, 5.27, 24.3], [-5.91, 2.3, 24.23], [-4.44, 3.5, 24.82], [-5.94, 1.84, 26.17], [-5.87, 0.06, 26.58], [-4.48, 3.01, 26.77], [-2.89, 4.22, 27.29], [-2.96, 1.85, 6.59], [-2.96, 0.08, 7.16], [-1.48, 2.86, 7.17], [-8.88, 4.23, 7.54], [-1.48, 2.61, 9.09], [-1.48, 0.84, 9.59], [-2.96, 3.85, 9.53], [-1.48, 5.04, 10.07], [-2.96, 3.35, 11.46], [-2.96, 1.58, 11.99], [-1.48, 4.57, 11.99], [-0.0, 5.78, 12.52], [-1.48, 4.09, 13.92], [-1.48, 2.31, 14.45], [-2.96, 5.3, 14.45], [-1.48, 0.54, 14.98], [-2.96, 4.82, 16.38], [-2.96, 3.04, 16.91], [-1.48, 0.06, 16.91], [-0.0, 1.27, 17.44], [-1.48, 5.55, 18.83], [-1.48, 3.78, 19.36], [-2.96, 0.79, 19.36], [-1.48, 2.0, 19.89], [-2.96, 0.31, 21.29], [-2.96, 4.51, 21.82], [-1.48, 1.52, 21.82], [-0.01, 2.73, 22.34], [-1.49, 1.03, 23.75], [-1.49, 5.23, 24.29], [-2.95, 2.29, 24.28], [-1.47, 3.45, 24.84], [-2.98, 1.8, 26.18], [-3.0, 0.01, 26.67], [-1.47, 2.89, 26.85], [-0.01, 4.13, 27.18], [-0.0, 1.85, 6.59], [-8.88, 0.08, 7.16], [-7.4, 2.86, 7.17], [-5.92, 4.23, 7.54], [-7.4, 2.61, 9.09], [-7.4, 0.84, 9.59], [-0.0, 3.85, 9.53], [-7.4, 5.04, 10.07], [-8.88, 3.35, 11.46], [0.0, 1.58, 11.99], [-7.4, 4.57, 11.99], [-5.92, 5.78, 12.52], [-7.4, 4.09, 13.92], [-7.4, 2.31, 14.45], [0.0, 5.3, 14.45], [-7.4, 0.54, 14.98], [-8.88, 4.82, 16.38], [0.0, 3.04, 16.91], [-7.4, 0.06, 16.91], [-5.92, 1.27, 17.44], [-7.4, 5.55, 18.83], [-7.4, 3.78, 19.36], [0.0, 0.79, 19.36], [-7.4, 2.0, 19.89], [-8.88, 0.31, 21.29], [0.0, 4.51, 21.82], [-7.4, 1.52, 21.82], [-5.92, 2.74, 22.33], [-7.39, 1.05, 23.73], [-7.4, 5.24, 24.21], [-0.02, 2.24, 24.26], [-7.42, 3.47, 24.74], [-8.84, 1.72, 26.18], [-0.04, 5.97, 26.88], [-7.4, 3.04, 26.65], [-5.97, 4.3, 27.1], [-4.44, 5.26, 39.49], [-2.96, 1.27, 39.43], [-3.71, 3.25, 38.47], [-5.17, 1.29, 38.47], [-2.96, 1.27, 37.15], [-4.44, 5.26, 37.2], [-5.18, 1.27, 36.01], [-3.7, 3.27, 36.01], [-4.44, 5.26, 34.8], [-2.96, 1.27, 34.8], [-3.7, 3.26, 33.63], [-5.18, 1.28, 33.6], [-2.96, 1.28, 32.4], [-4.44, 5.26, 32.41], [-5.22, 1.27, 31.21], [-3.73, 3.25, 31.25], [-4.43, 5.26, 30.09], [-2.98, 1.25, 29.94], [-3.58, 3.27, 28.93], [-5.11, 1.29, 28.83], [-7.4, 1.27, 39.49], [-5.92, 3.26, 39.43], [-6.67, 5.24, 38.47], [-8.13, 3.28, 38.47], [-5.92, 3.26, 37.15], [-7.4, 1.27, 37.2], [-8.14, 3.26, 36.01], [-6.66, 5.26, 36.01], [-7.4, 1.27, 34.8], [-5.92, 3.26, 34.8], [-6.66, 5.26, 33.59], [-8.13, 3.26, 33.61], [-5.92, 3.28, 32.41], [-7.39, 1.27, 32.37], [-8.08, 3.24, 31.21], [-6.69, 5.26, 31.17], [-7.41, 1.26, 29.9], [-5.9, 3.21, 29.95], [-6.54, 5.11, 28.81], [-8.29, 3.38, 28.9], [-1.48, 3.27, 39.49], [-8.88, 5.26, 39.43], [-0.75, 1.25, 38.47], [-2.21, 5.27, 38.47], [-8.88, 5.26, 37.15], [-1.48, 3.27, 37.2], [-2.22, 5.25, 36.01], [-0.74, 1.28, 36.01], [-1.48, 3.26, 34.8], [-8.88, 5.26, 34.8], [-0.74, 1.26, 33.62], [-2.23, 5.26, 33.61], [-0.0, 5.24, 32.41], [-1.48, 3.27, 32.44], [-2.21, 5.29, 31.23], [-0.7, 1.28, 31.23], [-1.47, 3.28, 30.15], [-8.88, 5.34, 29.99], [-0.86, 1.34, 28.85], [-2.19, 5.29, 28.88]], "relaxed_positions_A": [[-5.92, 1.85, 6.59], [-5.92, 0.08, 7.16], [-4.44, 2.86, 7.17], [-2.96, 4.23, 7.54], [-4.44, 2.61, 9.09], [-4.44, 0.84, 9.59], [-5.92, 3.85, 9.53], [-4.44, 5.04, 10.07], [-5.92, 3.35, 11.46], [-5.92, 1.58, 11.99], [-4.44, 4.57, 11.99], [-2.96, 5.78, 12.52], [-4.44, 4.09, 13.92], [-4.44, 2.31, 14.45], [-5.92, 5.3, 14.45], [-4.44, 0.54, 14.98], [-5.92, 4.82, 16.38], [-5.92, 3.04, 16.91], [-4.44, 0.06, 16.91], [-2.96, 1.27, 17.44], [-4.44, 5.55, 18.83], [-4.44, 3.78, 19.36], [-5.92, 0.79, 19.36], [-4.44, 2.0, 19.89], [-5.92, 0.31, 21.29], [-5.92, 4.51, 21.82], [-4.44, 1.52, 21.82], [-2.96, 2.74, 22.35], [-4.44, 1.06, 23.75], [-4.43, 5.27, 24.3], [-5.91, 2.29, 24.23], [-4.44, 3.49, 24.83], [-5.96, 1.82, 26.16], [-5.9, 0.05, 26.58], [-4.49, 2.98, 26.79], [-2.87, 4.22, 27.29], [-2.96, 1.85, 6.59], [-2.96, 0.08, 7.16], [-1.48, 2.86, 7.17], [-8.88, 4.23, 7.54], [-1.48, 2.61, 9.09], [-1.48, 0.84, 9.59], [-2.96, 3.85, 9.53], [-1.48, 5.04, 10.07], [-2.96, 3.35, 11.46], [-2.96, 1.58, 11.99], [-1.48, 4.57, 11.99], [0.0, 5.78, 12.52], [-1.48, 4.09, 13.92], [-1.48, 2.31, 14.45], [-2.96, 5.3, 14.45], [-1.48, 0.54, 14.98], [-2.96, 4.82, 16.38], [-2.96, 3.04, 16.91], [-1.48, 0.06, 16.91], [0.0, 1.27, 17.44], [-1.48, 5.55, 18.83], [-1.48, 3.78, 19.36], [-2.96, 0.79, 19.36], [-1.48, 2.0, 19.89], [-2.96, 0.31, 21.29], [-2.96, 4.51, 21.82], [-1.48, 1.52, 21.82], [-0.01, 2.73, 22.33], [-1.49, 1.04, 23.74], [-1.48, 5.24, 24.29], [-2.95, 2.29, 24.28], [-1.47, 3.47, 24.82], [-2.96, 1.79, 26.18], [-2.95, 0.01, 26.67], [-1.46, 2.93, 26.82], [-0.0, 4.15, 27.17], [-0.0, 1.85, 6.59], [-8.88, 0.08, 7.16], [-7.4, 2.86, 7.17], [-5.92, 4.23, 7.54], [-7.4, 2.61, 9.09], [-7.4, 0.84, 9.59], [-0.0, 3.85, 9.53], [-7.4, 5.04, 10.07], [-8.88, 3.35, 11.46], [0.0, 1.58, 11.99], [-7.4, 4.57, 11.99], [-5.92, 5.78, 12.52], [-7.4, 4.09, 13.92], [-7.4, 2.31, 14.45], [0.0, 5.3, 14.45], [-7.4, 0.54, 14.98], [-8.88, 4.82, 16.38], [0.0, 3.04, 16.91], [-7.4, 0.06, 16.91], [-5.92, 1.27, 17.44], [-7.4, 5.55, 18.83], [-7.4, 3.78, 19.36], [0.0, 0.79, 19.36], [-7.4, 2.0, 19.89], [-8.88, 0.31, 21.29], [0.0, 4.51, 21.82], [-7.4, 1.52, 21.82], [-5.91, 2.74, 22.33], [-7.39, 1.05, 23.73], [-7.4, 5.25, 24.21], [-0.02, 2.25, 24.26], [-7.41, 3.48, 24.73], [-8.85, 1.74, 26.17], [-0.03, 5.98, 26.81], [-7.4, 3.05, 26.64], [-5.98, 4.29, 27.11], [-4.44, 5.26, 39.52], [-2.96, 1.27, 39.46], [-3.71, 3.25, 38.5], [-5.17, 1.29, 38.5], [-2.96, 1.27, 37.18], [-4.44, 5.26, 37.23], [-5.18, 1.27, 36.04], [-3.7, 3.27, 36.05], [-4.44, 5.26, 34.83], [-2.96, 1.27, 34.83], [-3.69, 3.26, 33.65], [-5.18, 1.28, 33.64], [-2.96, 1.27, 32.42], [-4.44, 5.25, 32.45], [-5.23, 1.27, 31.25], [-3.72, 3.23, 31.25], [-4.43, 5.26, 30.14], [-2.98, 1.27, 29.98], [-3.58, 3.29, 28.93], [-5.1, 1.31, 28.87], [-7.4, 1.27, 39.52], [-5.92, 3.27, 39.46], [-6.67, 5.24, 38.5], [-8.13, 3.28, 38.5], [-5.92, 3.27, 37.18], [-7.4, 1.27, 37.23], [-8.14, 3.26, 36.04], [-6.66, 5.26, 36.05], [-7.4, 1.27, 34.83], [-5.92, 3.26, 34.83], [-6.66, 5.27, 33.62], [-8.13, 3.26, 33.63], [-5.91, 3.28, 32.44], [-7.4, 1.27, 32.39], [-8.08, 3.24, 31.22], [-6.7, 5.26, 31.19], [-7.41, 1.25, 29.9], [-5.9, 3.21, 30.0], [-6.51, 5.12, 28.84], [-8.27, 3.38, 28.91], [-1.48, 3.27, 39.52], [-8.88, 5.26, 39.46], [-0.75, 1.25, 38.5], [-2.21, 5.28, 38.5], [-8.88, 5.26, 37.18], [-1.48, 3.27, 37.23], [-2.22, 5.25, 36.04], [-0.74, 1.28, 36.05], [-1.48, 3.26, 34.83], [-8.88, 5.26, 34.83], [-0.74, 1.27, 33.64], [-2.23, 5.26, 33.64], [-0.0, 5.24, 32.43], [-1.48, 3.27, 32.46], [-2.21, 5.29, 31.25], [-0.7, 1.29, 31.25], [-1.47, 3.3, 30.16], [-8.88, 5.34, 30.04], [-0.86, 1.33, 28.86], [-2.22, 5.3, 28.92]], "largest_force_eV_per_A": 0.026}, "run_times": ["structure search with the learned potential PET-MAD and D3 (168 atoms): 346 s on 16 vCPUs (Intel Xeon).", "r²SCAN+rVV10 potentials and edges of a bulk crystal in our DFT code (4 atoms): 4 s on 16 vCPUs (AMD EPYC).", "HSE06 band edges of a bulk crystal in our DFT code (4 atoms): 13 s on 16 vCPUs (Intel Xeon).", "r²SCAN+rVV10 relaxation of a slab in our DFT code, 7 runs (60 to 168 atoms): 74 to 798 s each on 16 vCPUs (Intel Xeon).", "r²SCAN+rVV10 single point of a slab in our DFT code, 3 runs (168 atoms): 379 to 740 s each on 60 vCPUs (Intel Xeon).", "r²SCAN+rVV10 single point of a slab in our DFT code, 4 runs (60 to 108 atoms): 87 to 1,267 s each on 16 vCPUs (Intel Xeon)."]}